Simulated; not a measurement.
{"material": "F-43m BAs(110) on I4mm Pb₂ZrTiO₆(100) [perovskite (110)]", "family": "junctions of semiconductors and insulators", "design": {"substrate": "Pb2ZrTiO6", "film": "BAs", "fit": 1}, "method": "One abrupt interface between two stoichiometric slabs in vacuum, at 0 K, with the film strained to the substrate. Indices are on the axes of each space group's standard setting. Each crystal was relaxed beforehand in r²SCAN+rVV10 in VASP. The learned potential PET-MAD ranked its faces and endings, and with D3 chose the arrangement, and but for magnetic metals and some other magnets set the film's thinning and inner displacements and each slab's far face, which DFT holds as they are. r²SCAN+rVV10 in our DFT code (PAW, 480 eV, dipole correction) relaxed up to 6 Å on each side of the interface, and the same atoms of each slab alone, for up to three pairs of endings. The values are those of the pair with the highest work of separation less the cost of its two cuts, which is the potential's less what the bare slabs gain in DFT. That pair's bare substrate is then looked up in a table, made once beforehand, of the slabs that this library's calculations relaxed for the same cut of that face. The lowest in the same cell and on the same k-mesh is taken, unless one on another mesh, or in a smaller cell that tiles this one, is clearly lower. Any with more paired anions is passed over. The table's slab is run as it stands, in this cell and on this k-mesh, and here it's 0.27 J/m² lower than the search's own. So the work of separation, the substrate's bare levels and the dipole are that slab's. The bare film is the search's own, and may not be its lowest. The field that carries the joined cell's band edges to the interface is still fitted with the search's own slab. Band edges are those of the unstrained bulk crystals in HSE06, plus any spin–orbit shift, lined up by the atoms' potentials in each slab's middle, and followed to the interface along any field there. The spin–orbit shifts of Pb₂ZrTiO₆ are HSE06's own, on that build. They're how far the whole zone's edges move, against the mean potential, when the coupling is turned on. The spin–orbit shifts of BAs are from r²SCAN in VASP.", "check_against_measurements": {"summary": "The valence offsets were compared with published measurements on 103 pairs, whatever face was measured, and the conduction offsets on 40, many of them derived from measured gaps. They were 0.91 and 0.93 eV off (root mean square). Half of the valence offsets were within 0.38 eV, but 19 missed by over 1 eV, and the worst by 3.9 eV. Sorted afterwards, those with a face that is said to be made neutral by a partly filled plane, or with a warning of a field, did no better than predicting no change, and those with a gap of over 6 eV were about 1.2 eV off. The work and the dipole are unchecked. About a fifth of the library was added after this comparison: most of its magnets, ordered alloys and semimetals, every crystal of over 24 atoms, and those with Pr, Nd or a noble gas.", "properties": {"valence offset": {"bar": "missed, with a mean error in a change of 0.92 eV, against a bar of 0.35 and 1.76 for predicting no change", "least_change_taken_as_resolved": "0.95 eV"}, "conduction offset": {"bar": "missed, with a mean error in a change of 0.70 eV, against a bar of 0.35 and 1.42 for predicting no change", "least_change_taken_as_resolved": "0.95 eV"}}}, "known_limit": "Our DFT code often warns that a k-mesh, which is shifted off Γ, lacks the crystal's symmetry. For 107 bulk crystals with that warning, the HSE06 gaps were within 0.1 eV of VASP's. Its effect on the slabs is untested.", "warnings": ["Pb₂ZrTiO₆ is a small ordered cell, which stands for a crystal whose mixed atoms are usually disordered. Its gap and band edges may differ from a random one's by a few tenths of an eV.", "Nothing tests how far the two crystals would react in time, or whether this interface could be grown. Other faces, endings or oxygen contents can give very different values."], "caution": "Some of these results are doubtful; see the notes after them.", "substrate": {"formula": "Pb2ZrTiO6", "space_group": "I4mm", "lattice_lengths_A": [5.683, 5.683, 8.287], "face": "(100)", "cells_in_the_ending": 1, "outer_planes_before_relaxing": "O₂, Pb₂ZrTiO₂ at 1.5 Å, O₄ at 2.9 Å (the cut goes through a plane of O₄, and leaves it partly filled, with O₂)", "on_the_relaxed_bare_face": "each element's outermost atom lies at a depth of 0.0 Å for Pb, 0.5 Å for O, 1.9 Å for Zr and 2.3 Å for Ti", "hse06_gap_eV": 3.11, "r2scan_rvv10_gap_without_spin_orbit_coupling_eV": 2.58, "spin_orbit_coupling_included": true, "bare_ionisation_energy_eV": 5.48, "bare_electron_affinity_eV": 2.36}, "film": {"formula": "BAs", "space_group": "F-43m", "lattice_lengths_A": [4.78, 4.78, 4.78], "face": "(110)", "cells_in_the_ending": 1, "outer_planes_before_relaxing": "BAs, BAs at 1.7 Å", "on_the_relaxed_bare_face": "each element's outermost atom lies at a depth of 0.0 Å for As and 0.6 Å for B", "note": "The lattice lengths are the unstrained crystal's, and the bare levels the strained film's.", "hse06_gap_eV": 1.75, "r2scan_rvv10_gap_without_spin_orbit_coupling_eV": 1.34, "spin_orbit_coupling_included": true, "bare_ionisation_energy_eV": 5.35, "bare_electron_affinity_eV": 3.6}, "fit": "3 cells of BAs(110) on 1 of Pb₂ZrTiO₆(100), with [1-1-2] along [010], in 47.1 Å² and 154 atoms; the film is strained by +0.1% and −2.9% in the plane and +0.7% along its normal", "values": {"valence_offset_eV": 1.96, "conduction_offset_eV": 0.6, "work_of_separation_J_per_m2": 1.59, "shortest_distance_across_A": 1.39, "interface_dipole_eV": 1.83, "alignment": "staggered (type II), with the lower conduction edge in Pb₂ZrTiO₆ and the higher valence edge in BAs"}, "standard_errors": {}, "definitions": {"valence_offset_eV": "The film's valence edge less the substrate's.", "conduction_offset_eV": "The film's conduction edge less the substrate's.", "work_of_separation_J_per_m2": "The energy to part the interface into two relaxed slabs, with the film still strained.", "shortest_distance_across_A": "The shortest distance between an atom of the substrate and one of the film.", "interface_dipole_eV": "How far joining raises the film's levels against the substrate's, from where a common vacuum level puts them."}, "search": ["the learned potential PET-MAD, with D3's dispersion, relaxed 32 placings, and has a work of separation of 1.96 J/m² for this one, against its own bare slabs", "Pb₂ZrTiO₆ ends, before relaxing and in one cell of its face, in O₂, Pb₂ZrTiO₂ at 1.5 Å, O₄ at 2.9 Å (the cut goes through a plane of O₄, and leaves it partly filled, with O₂)", "BAs ends, before relaxing and in one cell of its face, in BAs, BAs at 1.7 Å", "Pb₂ZrTiO₆'s indices are on its ordered cell's axes, and its (100) is the (110) face of its parent perovskite"], "other_endings": [], "bonding": "shortest distance across 1.39 Å (B–O, the film's atom first); contacts within 1.17 times their covalent radii and 0.7 Å of both atoms' shortest: B–O 4.2 per nm² at 1.39–1.41 Å, As–Pb 2.1 per nm² at 2.94 Å, As–Zr 4.2 per nm² at 3.22–3.37 Å", "structure": {"cell_A": [[5.683, 0.0, 0.0], [0.0, 8.287, 0.0], [0.0, 0.0, 57.6]], "symbols": "O O Pb Pb Zr Ti O O O O O O Pb Pb Zr Ti O O O O O O Pb Pb Zr Ti O O O O O O Pb Pb Zr Ti O O O O O O Pb Pb Zr Ti O O O O O O Pb Pb Zr Ti O O O O O O Pb Pb Zr Ti O O O O B As B As B As B As B As B As B As B As B As B As B As B As B As B As B As B As B As B As B As B As B As B As B As B As B As B As B As B As B As B As B As B As B As B As B As B As B As B As B As B As B As B As", "substrate_atoms": 70, "positions_from_the_learned_potential_A": [[1.81, 6.65, 7.27], [4.35, 2.4, 7.23], [2.78, 0.2, 8.23], [3.12, 4.22, 7.96], [0.25, 6.49, 8.41], [5.59, 2.33, 8.5], [5.48, 4.53, 8.36], [0.29, 0.46, 8.46], [4.58, 2.46, 9.99], [1.73, 2.71, 9.35], [1.28, 6.54, 10.05], [4.04, 6.8, 9.61], [5.59, 4.3, 11.3], [0.16, 0.11, 11.24], [2.81, 2.4, 11.1], [2.92, 6.5, 11.1], [2.65, 0.43, 11.07], [3.03, 4.66, 11.17], [1.46, 6.78, 12.55], [4.22, 6.78, 12.55], [4.3, 2.64, 12.63], [1.38, 2.64, 12.63], [2.84, 0.07, 14.01], [2.84, 4.21, 14.01], [5.68, 6.49, 14.01], [5.68, 2.36, 14.01], [0.0, 4.54, 14.01], [5.68, 0.53, 14.01], [4.3, 2.64, 15.39], [1.38, 2.64, 15.39], [1.46, 6.78, 15.47], [4.22, 6.78, 15.47], [5.68, 4.21, 16.85], [5.68, 0.07, 16.85], [2.84, 2.35, 16.85], [2.84, 6.51, 16.85], [2.84, 0.39, 16.85], [2.84, 4.67, 16.85], [1.46, 6.78, 18.23], [4.22, 6.78, 18.23], [4.3, 2.64, 18.31], [1.38, 2.64, 18.31], [2.84, 0.07, 19.69], [2.84, 4.21, 19.69], [5.68, 6.49, 19.69], [5.68, 2.36, 19.69], [0.0, 4.54, 19.69], [5.68, 0.53, 19.69], [4.3, 2.64, 21.07], [1.38, 2.64, 21.07], [1.45, 6.73, 21.23], [4.18, 6.81, 21.13], [5.47, 4.47, 22.67], [5.45, 0.19, 22.5], [2.83, 2.46, 22.5], [2.77, 6.48, 22.57], [2.89, 0.43, 22.64], [2.98, 4.67, 22.49], [1.64, 6.64, 24.12], [4.39, 6.73, 23.84], [4.47, 2.52, 23.84], [1.65, 2.64, 24.18], [2.7, 0.28, 25.11], [2.94, 3.97, 26.43], [5.64, 6.53, 25.41], [0.14, 2.37, 25.11], [5.62, 4.54, 25.18], [0.18, 0.49, 25.03], [0.76, 2.34, 26.89], [4.32, 7.22, 26.82], [0.62, 8.09, 49.82], [4.55, 7.28, 50.37], [1.82, 5.18, 48.5], [1.81, 7.23, 48.48], [0.87, 7.94, 46.76], [4.64, 7.24, 46.78], [3.71, 7.94, 45.08], [1.8, 7.24, 45.08], [0.87, 7.94, 43.38], [4.64, 7.24, 43.38], [3.71, 7.94, 41.68], [1.8, 7.24, 41.68], [0.87, 7.94, 39.98], [4.64, 7.24, 39.98], [1.82, 5.17, 38.28], [1.8, 7.24, 38.28], [0.87, 7.94, 36.58], [4.64, 7.24, 36.57], [3.71, 7.94, 34.87], [1.8, 7.24, 34.87], [0.87, 7.94, 33.17], [4.64, 7.24, 33.17], [3.71, 7.95, 31.47], [1.8, 7.25, 31.45], [0.86, 7.94, 29.73], [4.62, 7.26, 29.78], [3.72, 7.78, 27.95], [1.72, 7.24, 27.95], [2.52, 2.56, 49.82], [0.76, 1.75, 50.37], [3.71, 7.94, 48.5], [3.71, 1.71, 48.48], [2.76, 2.42, 46.76], [0.85, 1.72, 46.78], [5.61, 2.41, 45.08], [3.7, 1.71, 45.08], [2.76, 2.41, 43.38], [0.86, 1.71, 43.38], [5.61, 2.41, 41.68], [3.7, 1.71, 41.68], [2.76, 2.41, 39.98], [0.86, 1.71, 39.98], [3.71, 7.94, 38.28], [3.7, 1.71, 38.28], [2.76, 2.41, 36.58], [0.86, 1.71, 36.57], [5.61, 2.41, 34.87], [3.7, 1.71, 34.87], [2.76, 2.41, 33.17], [0.86, 1.71, 33.17], [5.63, 2.41, 31.47], [3.72, 1.72, 31.48], [2.82, 2.39, 29.75], [0.9, 1.71, 29.78], [0.01, 2.47, 28.08], [3.76, 1.69, 28.03], [4.41, 5.32, 49.82], [2.65, 4.51, 50.37], [5.61, 2.42, 48.5], [5.6, 4.47, 48.48], [4.66, 5.18, 46.76], [2.75, 4.48, 46.78], [1.82, 5.17, 45.08], [5.59, 4.48, 45.08], [4.66, 5.17, 43.38], [2.75, 4.48, 43.38], [1.82, 5.17, 41.68], [5.59, 4.48, 41.68], [4.66, 5.17, 39.98], [2.75, 4.48, 39.98], [5.61, 2.41, 38.28], [5.59, 4.48, 38.28], [4.66, 5.17, 36.58], [2.75, 4.48, 36.57], [1.82, 5.17, 34.87], [5.59, 4.48, 34.87], [4.66, 5.17, 33.17], [2.75, 4.48, 33.17], [1.8, 5.18, 31.5], [5.58, 4.48, 31.5], [4.62, 5.22, 29.87], [2.73, 4.47, 29.8], [1.65, 5.26, 28.25], [5.46, 4.54, 28.18]], "relaxed_positions_A": [[1.81, 6.65, 7.27], [4.35, 2.4, 7.23], [2.78, 0.2, 8.23], [3.12, 4.22, 7.96], [0.25, 6.49, 8.41], [5.59, 2.33, 8.5], [5.48, 4.53, 8.36], [0.29, 0.46, 8.46], [4.58, 2.46, 9.99], [1.73, 2.71, 9.35], [1.28, 6.54, 10.05], [4.04, 6.8, 9.61], [5.59, 4.3, 11.3], [0.16, 0.11, 11.24], [2.81, 2.4, 11.1], [2.92, 6.5, 11.1], [2.65, 0.43, 11.07], [3.03, 4.66, 11.17], [1.46, 6.78, 12.55], [4.22, 6.78, 12.55], [4.3, 2.64, 12.63], [1.38, 2.64, 12.63], [2.84, 0.07, 14.01], [2.84, 4.21, 14.01], [5.68, 6.49, 14.01], [5.68, 2.36, 14.01], [0.0, 4.54, 14.01], [5.68, 0.53, 14.01], [4.3, 2.64, 15.39], [1.38, 2.64, 15.39], [1.46, 6.78, 15.47], [4.22, 6.78, 15.47], [5.68, 4.21, 16.85], [5.68, 0.07, 16.85], [2.84, 2.35, 16.85], [2.84, 6.51, 16.85], [2.84, 0.39, 16.85], [2.84, 4.67, 16.85], [1.46, 6.78, 18.23], [4.22, 6.78, 18.23], [4.3, 2.64, 18.31], [1.38, 2.64, 18.31], [2.84, 0.07, 19.69], [2.84, 4.21, 19.69], [5.68, 6.49, 19.69], [5.68, 2.36, 19.69], [0.0, 4.54, 19.69], [5.68, 0.53, 19.69], [4.3, 2.64, 21.07], [1.38, 2.64, 21.07], [1.43, 6.72, 21.24], [4.16, 6.81, 21.12], [5.46, 4.45, 22.65], [5.5, 0.19, 22.5], [2.83, 2.43, 22.49], [2.78, 6.48, 22.57], [2.81, 0.42, 22.63], [3.0, 4.67, 22.48], [1.63, 6.59, 24.12], [4.38, 6.76, 23.83], [4.49, 2.46, 23.81], [1.71, 2.7, 24.22], [2.69, 0.25, 25.12], [3.02, 4.04, 26.32], [5.62, 6.52, 25.39], [0.18, 2.36, 25.1], [5.46, 4.5, 25.17], [0.23, 0.48, 24.99], [0.8, 2.36, 26.87], [4.36, 7.23, 26.82], [0.67, 8.14, 49.81], [4.6, 7.33, 50.35], [1.87, 5.24, 48.49], [1.86, 7.29, 48.46], [0.92, 7.99, 46.75], [4.69, 7.3, 46.77], [3.76, 7.99, 45.07], [1.85, 7.29, 45.07], [0.92, 7.99, 43.37], [4.69, 7.29, 43.37], [3.76, 7.99, 41.66], [1.85, 7.29, 41.66], [0.92, 7.99, 39.96], [4.69, 7.29, 39.96], [1.87, 5.23, 38.26], [1.85, 7.29, 38.26], [0.92, 7.99, 36.56], [4.69, 7.29, 36.56], [3.76, 7.99, 34.86], [1.85, 7.29, 34.86], [0.92, 7.99, 33.16], [4.69, 7.29, 33.16], [3.75, 8.01, 31.46], [1.85, 7.29, 31.44], [0.9, 8.0, 29.74], [4.67, 7.32, 29.77], [3.76, 7.83, 27.92], [1.75, 7.31, 27.94], [2.57, 2.61, 49.81], [0.81, 1.81, 50.35], [3.76, 8.0, 48.49], [3.76, 1.76, 48.46], [2.81, 2.47, 46.75], [0.9, 1.77, 46.77], [5.66, 2.47, 45.07], [3.75, 1.77, 45.07], [2.81, 2.47, 43.37], [0.91, 1.77, 43.37], [5.66, 2.47, 41.66], [3.75, 1.77, 41.66], [2.81, 2.47, 39.96], [0.91, 1.77, 39.96], [3.76, 7.99, 38.26], [3.75, 1.77, 38.26], [2.81, 2.47, 36.56], [0.91, 1.77, 36.56], [5.66, 2.47, 34.86], [3.75, 1.77, 34.86], [2.81, 2.47, 33.16], [0.91, 1.77, 33.16], [5.68, 2.46, 31.45], [3.76, 1.77, 31.45], [2.87, 2.43, 29.72], [0.94, 1.76, 29.76], [0.07, 2.52, 28.06], [3.82, 1.74, 27.98], [4.46, 5.38, 49.81], [2.7, 4.57, 50.35], [5.66, 2.47, 48.49], [5.65, 4.53, 48.46], [4.71, 5.23, 46.75], [2.8, 4.54, 46.77], [1.87, 5.23, 45.07], [5.64, 4.53, 45.07], [4.71, 5.23, 43.37], [2.8, 4.53, 43.37], [1.87, 5.23, 41.66], [5.64, 4.53, 41.66], [4.71, 5.23, 39.96], [2.8, 4.53, 39.96], [5.66, 2.47, 38.26], [5.64, 4.53, 38.26], [4.71, 5.23, 36.56], [2.8, 4.53, 36.56], [1.87, 5.23, 34.86], [5.64, 4.53, 34.86], [4.71, 5.23, 33.16], [2.8, 4.53, 33.16], [1.84, 5.23, 31.48], [5.63, 4.52, 31.48], [4.67, 5.28, 29.85], [2.79, 4.51, 29.77], [1.67, 5.34, 28.3], [5.51, 4.57, 28.14]], "largest_force_eV_per_A": 0.076}, "notes_on_the_results": {"warnings": ["Pb₂ZrTiO₆'s bare levels, and so the dipole, are those of its partly filled plane, and may be far from a real surface's. So may the line-up, where the crystals hardly bond.", "The joined cell has next to no gap in r²SCAN, so the offsets depend on how the states there are filled.", "Alone, the slab of Pb₂ZrTiO₆ has rearranged, moving an atom of O by 2.9 Å. Its bare levels are that slab's, and the work is measured against it.", "The method joins the film to the table's slab again only where under 0.5 J/m² of work is left, so this joined cell is the search's own, and may not be the lowest. A lower one would have a higher work, and could have another line-up and dipole.", "The comparison with measurements had each search's own bare slabs and joined cell, so it doesn't test a work that is found this way.", "The comparison with measurements had no search of the whole zone, and took every spin–orbit shift from r²SCAN, so it doesn't test how the edges of Pb₂ZrTiO₆ are found here."]}, "run_times": ["structure search with the learned potential PET-MAD and D3 (154 atoms): 456 s on 16 vCPUs (AMD EPYC).", "r²SCAN+rVV10 potentials and edges of a bulk crystal in our DFT code, 2 runs (2 to 10 atoms): 4 to 7 s each on 16 vCPUs (AMD EPYC).", "HSE06 band edges of a bulk crystal in our DFT code, 2 runs (2 to 10 atoms): 8 to 39 s each on 16 vCPUs (Intel Xeon).", "r²SCAN+rVV10 relaxation of a slab in our DFT code, 3 runs (70 to 154 atoms): 60 to 842 s each on 16 vCPUs (AMD EPYC, Intel Xeon).", "r²SCAN+rVV10 single point of a slab in our DFT code, 3 runs (70 to 154 atoms): 52 to 208 s each on 16 vCPUs (AMD EPYC, Intel Xeon).", "r²SCAN+rVV10 single point of the table's slab in our DFT code (70 atoms): 52 s on 16 vCPUs (AMD EPYC).", "HSE06 band edges of Pb₂ZrTiO₆, at listed points and over the zone, in our DFT code (10 atoms): 21 s on 16 vCPUs (AMD EPYC).", "HSE06 band edges of Pb₂ZrTiO₆ over the zone, without and with spin–orbit coupling, each started from r²SCAN, in our DFT code (10 atoms): 351 s on 16 vCPUs (Intel Xeon).", "HSE06 band edges of BAs, at listed points and over the zone, in our DFT code (2 atoms): 9 s on 16 vCPUs (AMD EPYC)."]}